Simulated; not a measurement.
{"formula": "Hf2TaRu5Si2", "space_group": "P4/mbm", "property": "plasma frequency and Fermi velocity", "method": {"name": "r²SCAN", "program": "The DFT code and BoltzTraP2 26.3.1", "known_error": "In our tests on 28 metals, its plasma frequencies missed the measured ones by 13% in the median and were mostly too high, most of all in the magnets Fe and FeSn, at 1.7 and 2.6 times the measured."}, "notes": ["BoltzTraP2 interpolated the bands from 200 irreducible k-points. The sums over the Fermi surface are at 300 K, without spin–orbit coupling. The plasma frequency is Drude's, unscreened. All electrons are taken to have one mean free path λ, which isn't calculated. Correlations that make electrons heavier are left out."], "caution": "Some of these results are doubtful; see the notes after them.", "structure": {"cell": {"a": 9.606, "c": 3.308}, "sites": [["Hf", "4g", 0.1735, 0.6735, 0], ["Ta", "2a", 0, 0, 0], ["Ru", "2c", 0, 0.5, 0.5], ["Ru", "8j", 0.071, 0.2088, 0.5], ["Si", "4g", 0.3761, 0.8761, 0]], "relaxed_in": "r²SCAN", "starting_structure": "a guess, made by putting other elements into another crystal's structure, and relaxing or resizing it with learned potentials"}, "values": {"plasma_frequency_eV": 2.88, "rms_fermi_velocity_1e5_m_per_s": 3.78, "resistivity_times_mean_free_path_1e-16_ohm_m2": 24.3, "lowest_plasma_frequency_eV": 0.54, "highest_plasma_frequency_eV": 4.94, "resistivity_times_mean_free_path_along_best_axis_1e-16_ohm_m2": 8.47, "resistivity_times_mean_free_path_along_worst_axis_1e-16_ohm_m2": 377}, "ground_state": {"method": "r²SCAN", "program": "dft", "energy_above_hull_meV_per_atom": 0, "magnetic_order": "none"}, "notes_on_the_results": {"notes": ["The plasma frequency is 0.54 eV in the ab plane and 4.94 along c, with a root mean square of 2.88. On their own k-mesh, these sums have 0.34 states per eV and atom at the Fermi level.", "The resistivity times λ is 377 × 10⁻¹⁶ Ω m² in the ab plane and 8.47 along c, with a harmonic mean of 24.3.", "Its free electrons move almost only along one direction. Such a metal often opens a gap by a Peierls distortion, which needs a larger cell or less symmetry than the relaxation allows."]}, "run_times": {"this_property": ["r²SCAN single point with band energies, 5 runs (20 atoms, 144 k-points): from 11 s (bands at 84 k-points) to 61 s (bands at 320 k-points) on 16 vCPUs, summing to 3.0 min.", "BoltzTraP2, band interpolation and Boltzmann transport, 3 runs (20 atoms, 11 bands): from 2 s (40 irreducible k-points) to 2 s (200 irreducible k-points) on 4 vCPUs (AMD EPYC), summing to 6 s.", "Together these used 49 vCPU-minutes."]}}